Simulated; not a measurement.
{"formula": "Ba2SrSb2", "space_group": "P-3m1", "property": "lattice thermal conductivity", "of": {"temperature_K": 300}, "method": {"name": "the phonons' Boltzmann equation with three-phonon, four-phonon and isotope scattering, and wave-like tunnelling between branches, on forces from r²SCAN+rVV10", "program": "The DFT code, phono3py 4.13 and FourPhonon 1.3, with our own scripts for the force constants", "known_error": "In our test of r²SCAN near 300 K on 44 crystals that are bonded in three dimensions, it lay typically 13% above single crystals' measured values and 50% above polycrystals', and one in ten was off by a factor of 2."}, "notes": ["The crystal is taken as perfectly ordered, and any mixing of its elements on one kind of site, as in a solid solution, would usually lower the conductivity, and greatly if their masses differ widely.", "The conductivity is a mean over directions, for the perfect lattice as it is at 0 K, whether or not that survives to this temperature.", "The force constants were fitted to the forces in 114 randomly displaced supercells, with Born charges found by perturbation theory with r²SCAN.", "The strongest bonds set the cubic forces' share, which says little of a loosely held atom.", "The carriers' medians are weighted by the heat that each mode carries, and that of the free path needn't be the product of the other two. These medians follow whichever modes still carry the heat, so more scattering can raise them.", "Branches are counted from the lowest at each wavevector.", "The phonons' mesh has 2,475 wavevectors, and a listed mode's share of the heat is that of all its equivalent wavevectors together. The modes nearest Γ also stand for the longer waves that the mesh misses, so their shares, and those of the lowest frequencies, depend on the mesh.", "Tunnelling between branches is in the conductivity, and is left out of the shares of the heat and of the medians.", "Wavevectors q are in the reciprocal axes of the conventional cell.", "The values leave out spin–orbit coupling."], "caution": "Some of these results are doubtful; see the notes after them.", "structure": {"cell": {"a": 5.769, "c": 7.328}, "sites": [["Ba", "2d", "1/3", "2/3", 0.3037], ["Sr", "1a", 0, 0, 0], ["Sb", "2d", "1/3", "2/3", 0.796]], "relaxed_in": "r²SCAN+rVV10", "starting_structure": "a guess, made by putting other elements into another crystal's structure, and relaxing or resizing it with learned potentials"}, "values": {"conductivity_W_per_m_K": 1.1, "conductivity_by_axis_W_per_m_K": {"a": 1.0, "b": 1.0, "c": 1.2}, "isotopically_pure_conductivity_W_per_m_K": 1.1, "conductivity_in_100_nm_grains_W_per_m_K": 0.82, "conductivity_by_axis_within_one_100_nm_grain_W_per_m_K": {"a": 0.8, "b": 0.8, "c": 0.85}, "frequency_below_which_heat_is_carried_in_100_nm_grains_cm-1": {"50%": 38, "90%": 102}, "percent_of_heat_by_the_lowest_three_branches_in_100_nm_grains": 63, "lattice_thermal_diffusivity_mm2_per_s": 1.1, "isochoric_heat_capacity_MJ_per_m3_K": 0.97, "heat_carriers": {"median_free_path_nm": 16, "median_speed_km_per_s": 1.7, "median_lifetime_ps": 8.4, "percent_of_heat_capacity_that_carries_half_the_heat": 1.3}, "frequency_below_which_heat_is_carried_cm-1": {"50%": 30, "90%": 96}, "percent_of_heat_by_frequency_cm-1": {"0 to 20": 30, "20 to 40": 35, "40 to 60": 12, "60 to 80": 10, "80 to 100": 6, "100 to 120": 6, "over 120": 3}, "percent_of_heat_by_branch": {"1": 16, "2": 34, "3": 22, "4": 4, "5": 6, "6": 3, "7 to 15": 14}, "modes_that_carry_the_most_heat": [{"branch": 2, "at": "q = (1/15, 0, 0)", "equivalent_wavevectors": 6, "frequency_cm-1": 8, "speed_km_per_s": 1.9, "lifetime_ps": 120, "percent_of_heat": 3.8}, {"branch": 3, "at": "q = (0, 1/15, 1/11)", "equivalent_wavevectors": 6, "frequency_cm-1": 20, "speed_km_per_s": 3.3, "lifetime_ps": 35, "percent_of_heat": 2.9}, {"branch": 3, "at": "q = (1/15, 0, 0)", "equivalent_wavevectors": 6, "frequency_cm-1": 14, "speed_km_per_s": 3.2, "lifetime_ps": 31, "percent_of_heat": 2.8}, {"branch": 2, "at": "q = (1/15, 1/15, 0)", "equivalent_wavevectors": 6, "frequency_cm-1": 15, "speed_km_per_s": 2.0, "lifetime_ps": 100, "percent_of_heat": 2.6}, {"branch": 2, "at": "q = (0, 0, 1/11)", "equivalent_wavevectors": 2, "frequency_cm-1": 8, "speed_km_per_s": 1.8, "lifetime_ps": 220, "percent_of_heat": 2.1}, {"branch": 1, "at": "q = (0, 0, 1/11)", "equivalent_wavevectors": 2, "frequency_cm-1": 8, "speed_km_per_s": 1.8, "lifetime_ps": 220, "percent_of_heat": 2.1}, {"branch": 2, "at": "q = (1/15, 0, 1/11)", "equivalent_wavevectors": 6, "frequency_cm-1": 12, "speed_km_per_s": 1.9, "lifetime_ps": 74, "percent_of_heat": 2.1}, {"branch": 2, "at": "q = (2/15, 1/15, 0)", "equivalent_wavevectors": 12, "frequency_cm-1": 23, "speed_km_per_s": 2.0, "lifetime_ps": 39, "percent_of_heat": 1.7}], "heat_capacity_weighted_anharmonic_linewidth_percent_of_frequency": 3.6, "cubic_forces_at_classical_thermal_displacements_percent_of_harmonic": 20, "four_phonon_percent_of_heat_carrying_phonons_scattering": 11, "tunnelling_percent_of_conductivity": 9}, "ground_state": {"method": "r²SCAN+rVV10", "program": "dft", "energy_above_hull_meV_per_atom": 55, "magnetic_order": "none"}, "notes_on_the_results": {"notes": ["The conductivity would be 12% higher without four-phonon scattering, and unchanged in the relaxation-time approximation.", "Our own correction for the longest sound waves, which phono3py's mesh samples poorly, gives 9% of the conductivity.", "The grains' walls are taken to scatter every phonon. The conductivity in grains includes 0.09 W/(m K) of tunnelling, which was calculated again with the walls' scattering added to the modes' widths. The values by axis within one grain include tunnelling.", "Tunnelling isn't calculated again for the mean values without four-phonon scattering and with one isotope of each element, but is held at 0.10 W/(m K).", "By the fitted force constants, the lowest optical mode at Γ is 60 cm⁻¹, moving the atoms mostly perpendicular to c, with 57% of its kinetic energy on Ba and 43% on Sb; and the lowest mode of the waves that double the cell, at A, is 31 cm⁻¹, moving the atoms mostly perpendicular to c, with 42% of its kinetic energy on Sb, 40% on Ba and 19% on Sr. Under 40 cm⁻¹ the fit can be off by tens of cm⁻¹, and can hide a weak instability. A mode can be low because its atoms are heavy, so these shares needn't show which atom is held most loosely.", "A separate calculation of its harmonic spectrum, by frozen waves, found no imaginary mode at its own wavevectors.", "The remaining notes are on the crystal's structure and ground state.", "In r²SCAN+rVV10, a gap as narrow as this crystal's is often half the real one, or less."]}, "run_times": {"this_property": ["Drawing of randomly displaced supercells: 1 s on 4 vCPUs (Intel Xeon).", "r²SCAN+rVV10 single point, 118 runs: from 9 s (20 atoms, 3×3×3 k-mesh) to 74 s (30 atoms, 36 k-points) on 16 vCPUs, summing to 57 min.", "r²SCAN DFPT permittivity and Born charges with their ground state (5 atoms, 144 k-points, further k-points of its own for the field's response): 31 s on 16 vCPUs (Intel Xeon).", "phono3py and FourPhonon, phonon Boltzmann transport with three-phonon scattering and randomly sampled four-phonon processes, after a fit of force constants to given forces (5 atoms, 2,475 three-phonon q-points): 2.6 min on 16 vCPUs (AMD EPYC).", "Together these used 16 vCPU-hours."]}}